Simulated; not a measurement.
{"reaction": "Ti(CH3)2Cp2 + AlH3 → TiH(CH3)2Cp + AlH2Cp", "what": "Exchange of ligands in the gas: Cp on Ti changes places with H on the Al of AlH3.", "abbreviations": {"Cp": "cyclopentadienyl, C5H5"}, "about": "One reaction of two uncharged molecules in the gas. The first is a precursor for atomic layer or chemical vapour deposition, a fragment of one or the product of its earlier exchanges, and the other a co-reactant, etchant, by-product or radical that it may meet. Such reactions run where doses overlap, and are only analogues of those on a surface. The reaction was listed by rule, so the same pair may react faster in another way, and its molecules may never have been made. Each is taken as a monomer, though some, such as BH3 and many of Al's, dimerise. Formulas show which atoms are joined, and no multiple bonds.", "method": {"program": "PySCF 2.15.1, in Gaussian basis sets with density fitting. Elements beyond Kr have scalar-relativistic core potentials, and lighter ones no relativity.", "search": "The learned potential OrbMol-v2 searched each molecule's shapes, conformers and spins. It sought the path from random guesses with the bonds half made, and by drawing the free molecules together, and followed each saddle down on both sides. Isomers of one complex are taken to interconvert freely.", "structures": "The lowest few forms of each molecule and the lowest path's saddles were relaxed in ωB97X-D3(BJ), in def2-TZVP with def2-SVP on C and H. So were that path's intermediates, and the reactants' complex and the deepest one where the potential binds them by over 34 kJ/mol, in one whole spin. That functional also gave the harmonic vibrations (by finite differences), the dipoles, the Mayer bond orders and the Hirshfeld charges, whose free atoms are spherical, spin-restricted Hartree–Fock ones.", "energies": "Single points on those structures in def2-TZVPD, with no counterpoise correction. ωB97M-V is the main method, and each molecule has the spin that is lowest in it. Open shells are unrestricted, and so is a singlet saddle, pair's complex or molecule with a partly filled d shell, where ωB97X-D3(BJ) finds that lower. Those states were tested for stability only in that functional, from which the others start. The d⁰ molecules of Cr, Ru and Os were tested too, unless a doubt says otherwise, but are taken as open shells only where all four functionals prefer that by 8 kJ/mol or more, since exact exchange favours it. Other singlet molecules are restricted and untested. r²SCAN has no exact exchange, and usually puts barriers too low. Spin–orbit coupling is left out, but for the levels of free O, OH and halogen atoms, which are from separate first-order PBE0 runs in our DFT code.", "thermal_terms": "Ideal gases at 1 bar, of rigid rotors with unscaled harmonic vibrations, each in one conformer. The entropy of modes under about 100 cm⁻¹ is damped by Grimme's formula. All the methods share these terms.", "rates": "Transition-state theory from the free reactants over each saddle, with Eckart's tunnelling. That is in series with their meeting, as hard spheres 5 Å across, and with the products' parting, by detailed balance with such a meeting (or for a single product, with its falling apart at kT/h). They're forward rates, in the limit of high pressure, with any complex in a steady state. An error of 10 kJ/mol changes one eightfold at 300 °C. The shared entropies' error can be tenfold too, and isn't in the spread."}, "known_errors": ["Against measurements on small molecules, ωB97M-V missed three of our five marks. Its reaction enthalpies are off by 7 kJ/mol on average (8%) in 27 cases with no transition metal, which passed, and by 20 (24%) in 14 with one, which missed. Its 16 rates of abstraction are off threefold on average, which passed. Its 12 other rates are off twentyfold, and their changes between like cases by 106%, which missed. The worst are its only two of transition metals: Ti(NMe2)4 with NH3 is ten million times too slow, for no known reason, and Fe(CO)4 with H2, which changes spin, 20,000 times too fast. Its 20 activation energies are off by 7 kJ/mol (42%), which missed. In that order CCSD(T), which lacks that Ti case, is off by 6%, 16%, elevenfold, eightfold and 21%. Four more cases have no calculated rate. Nearly all the rates are of silanes and germanes, and none is of Mo, W, Ru, Rh or Ir, nor of an exchange between centres, a silylation, an addition to an oxo or a transfer of O.", "In 47 random cases with a rate, most of them small, a separate search from other random starts gave one over ten times higher in 1 (2%), by 300,000 times, and over ten times lower in 2.", "DFT refines only the potential's lowest saddle for a stage, unless that fails. "], "molecules": {"Ti(CH3)2Cp2": {"spin": "singlet", "reacting_bonds": ["Ti–C 2.36 Å, order 0.42; summed over that group's 5 donor atoms, 1.91"], "dipole_D": 1.65, "symmetry_number": 2}, "AlH3": {"spin": "singlet", "reacting_bonds": ["Al–H 1.59 Å, order 0.95"], "charges_e": ["Al +0.49"], "dipole_D": 0.0, "symmetry_number": 6}, "TiH(CH3)2Cp": {"spin": "singlet", "reacting_bonds": ["Ti–H 1.71 Å, order 0.95"], "dipole_D": 1.58, "symmetry_number": 1}, "AlH2Cp": {"spin": "singlet", "reacting_bonds": ["Al–C 2.23 Å, order 0.35; summed over that group's 5 donor atoms, 1.88"], "charges_e": ["Al +0.40"], "dipole_D": 1.88, "symmetry_number": 1}}, "reaction_enthalpy_at_298_K_kJ_mol": {"ωB97M-V": 84.2, "PW6B95-D3(BJ)": 90.3, "PBE0-D3(BJ)": 80.7, "r²SCAN-D4": 80.0, "range": "10.3 kJ/mol, 12% of their mean size", "signs": "agree"}, "of_which_zero_point_kJ_mol": -11.0, "reaction_entropy_at_298_K_J_mol_K": 76.7, "ωB97M-V_reaction_free_energy_at_1_bar_kJ_mol": {"100 °C": 55.9, "200 °C": 48.6, "300 °C": 41.3, "400 °C": 34.0}, "paths": [{"whole_spin": "singlet", "tries": 96, "path": "The lowest found. A lower one may exist.", "stages": [{"saddle_between": "the reactants' complex and an intermediate with both the old and the new bonds, by descents on the potential, whose saddle is like this one", "imaginary_mode_cm-1": "201i", "enthalpy_over_the_free_reactants_at_298_K_kJ_mol": {"ωB97M-V": 38.0, "PW6B95-D3(BJ)": 21.7, "PBE0-D3(BJ)": 29.5, "r²SCAN-D4": 32.8, "range": "16.3 kJ/mol, 53% of their mean size", "signs": "agree"}, "of_which_zero_point_kJ_mol": 12.3, "entropy_at_298_K_J_mol_K": -162.3, "parting": ["Ti–C 2.45 Å, order 0.34; summed over that group's 5 donor atoms, 1.56", "Al–H 1.58 Å, order 0.80"], "forming": ["Ti–H 2.47 Å, order 0.15", "Al–C 2.37 Å, order 0.28; summed over that group's 5 donor atoms, 0.32"], "other_bonds_between_the_two": ["Ti–Al 3.23 Å, order 0.15", "H–Al 2.11 Å, order 0.12"], "charge_on_the_first_reactants_atoms_e": 0.14, "structure_Å": "Ti 0.00 0.00 0.00; C 0.50 0.98 1.86; H -0.36 1.54 2.27; H 1.34 1.68 1.75; H 0.78 0.22 2.60; C 2.15 0.34 -0.24; H 2.53 0.00 -1.21; H 2.69 -0.19 0.55; H 2.38 1.41 -0.13; C 0.32 1.64 -1.68; H 1.31 1.93 -2.01; C -0.41 2.25 -0.62; H -0.06 3.06 0.01; C -1.68 1.63 -0.56; H -2.47 1.87 0.14; C -1.72 0.60 -1.54; H -2.56 -0.06 -1.72; C -0.48 0.61 -2.23; H -0.19 -0.04 -3.05; C 0.97 -2.15 -0.64; H 1.84 -2.15 -1.30; C -0.37 -2.18 -1.04; H -0.74 -2.24 -2.06; C -1.18 -2.18 0.13; H -2.21 -2.57 0.11; C -0.30 -2.19 1.27; H -0.61 -2.20 2.31; C 1.01 -2.13 0.79; H 1.90 -2.07 1.41; Al -2.85 -0.89 1.21; H -1.83 0.24 1.63; H -3.19 -2.01 2.30; H -3.95 -0.58 0.11"}, {"saddle_between": "an intermediate with both the old and the new bonds and the products' complex, by descents on the potential, whose saddle is like this one", "imaginary_mode_cm-1": "169i", "enthalpy_over_the_free_reactants_at_298_K_kJ_mol": {"ωB97M-V": 20.0, "PW6B95-D3(BJ)": 10.0, "PBE0-D3(BJ)": 6.2, "r²SCAN-D4": 5.1, "range": "14.9 kJ/mol, 144% of their mean size", "signs": "agree"}, "of_which_zero_point_kJ_mol": 7.2, "entropy_at_298_K_J_mol_K": -153.3, "parting": ["Ti–C 2.58 Å, order 0.31; summed over that group's 5 donor atoms, 0.57", "Al–H 1.63 Å, order 0.52"], "forming": ["Ti–H 1.85 Å, order 0.42", "Al–C 2.11 Å, order 0.57; summed over that group's 5 donor atoms, 0.86"], "other_bonds_between_the_two": ["Ti–Al 2.93 Å, order 0.31"], "charge_on_the_first_reactants_atoms_e": 0.11, "structure_Å": "Ti 0.00 0.00 0.00; C 1.79 -0.23 1.12; H 2.65 -0.05 0.46; H 1.84 0.47 1.97; H 1.85 -1.26 1.51; C 0.70 1.84 -0.68; H 1.54 1.55 -1.33; H -0.03 2.41 -1.27; H 1.08 2.48 0.14; C -1.78 -0.84 1.27; H -2.02 -1.90 1.17; C -2.31 0.22 0.47; H -3.04 0.11 -0.33; C -1.71 1.43 0.90; H -1.88 2.41 0.47; C -0.82 1.12 1.95; H -0.17 1.83 2.46; C -0.86 -0.28 2.18; H -0.27 -0.83 2.91; C -1.02 -0.22 -2.36; H -1.57 0.67 -2.06; C -1.35 -1.54 -2.02; H -2.16 -1.88 -1.38; C -0.47 -2.42 -2.75; H -0.66 -3.48 -2.92; C 0.34 -1.58 -3.60; H 1.11 -1.94 -4.28; C 0.02 -0.25 -3.34; H 0.50 0.62 -3.78; Al 0.87 -2.55 -1.13; H 0.10 -2.87 0.24; H 2.16 -3.42 -1.48; H 1.20 -0.95 -1.04"}], "lowest_complexes_found": [{"what": "the reactants' complex", "enthalpy_over_the_free_reactants_at_298_K_kJ_mol": {"ωB97M-V": -39.7, "PW6B95-D3(BJ)": -58.7, "PBE0-D3(BJ)": -52.9, "r²SCAN-D4": -48.5, "range": "19.0 kJ/mol, 38% of their mean size", "signs": "agree"}, "entropy_at_298_K_J_mol_K": -167.9, "parting": ["Ti–C 2.34 Å, order 0.47; summed over that group's 5 donor atoms, 2.19", "Al–H 1.60 Å, order 0.85"], "forming": ["Ti–H 3.22 Å, order 0.10", "Al–C 3.13 Å, order 0.00"], "other_bonds_between_the_two": ["Ti–Al 3.26 Å, order 0.16", "C–Al 2.19 Å, order 0.47"], "charge_on_the_first_reactants_atoms_e": 0.32}, {"what": "an intermediate with both the old and the new bonds", "enthalpy_over_the_free_reactants_at_298_K_kJ_mol": {"ωB97M-V": -4.3, "PW6B95-D3(BJ)": -7.2, "PBE0-D3(BJ)": -17.5, "r²SCAN-D4": -17.9, "range": "13.6 kJ/mol, 116% of their mean size", "signs": "agree"}, "entropy_at_298_K_J_mol_K": -142.9, "parting": ["Ti–C 2.40 Å, order 0.42; summed over that group's 5 donor atoms, 0.67", "Al–H 1.63 Å, order 0.51"], "forming": ["Ti–H 1.83 Å, order 0.44", "Al–C 2.13 Å, order 0.53; summed over that group's 5 donor atoms, 0.82"], "other_bonds_between_the_two": ["Ti–Al 3.25 Å, order 0.24"], "charge_on_the_first_reactants_atoms_e": 0.16}]}], "rates": {"°C": [100, 200, 300, 400], "log10_rate_constant_cm3_per_molecule_and_s": {"ωB97M-V": [-20.2, -18.9, -18.0, -17.4], "PW6B95-D3(BJ)": [-18.4, -17.1, -16.5, -16.1], "PBE0-D3(BJ)": [-19.0, -18.0, -17.2, -16.7], "r²SCAN-D4": [-19.5, -18.3, -17.5, -16.9], "range": [1.8, 1.8, 1.5, 1.3]}, "ωB97M-V_log10_chance_per_collision": [-10.8, -9.6, -8.7, -8.1], "ωB97M-V_limited_at_300_°C_by": "a saddle", "ωB97M-V_tunnelling_factor_at_the_highest_saddle": [1.0, 1.0, 1.0, 1.0]}, "run_times": ["search over shapes, conformers and spins, with the learned potential OrbMol-v2 (29 atoms): 190 s on 16 vCPUs (AMD EPYC).", "ωB97X-D3(BJ) relaxations and vibrations, and single points in four functionals, in PySCF, 2 runs (20 to 29 atoms): 954 to 4,002 s each on 8 vCPUs (AMD EPYC).", "search over shapes, conformers and spins, with the learned potential OrbMol-v2, 3 runs (4 to 20 atoms): 13 to 65 s each on 4 vCPUs (Intel Xeon).", "ωB97X-D3(BJ) relaxations and vibrations, and single points in four functionals, in PySCF, 2 runs (4 to 13 atoms): 15 to 369 s each on 4 vCPUs (AMD EPYC, Intel Xeon).", "search for a reaction's path, with the learned potential OrbMol-v2 (33 atoms): 2,791 s on 16 vCPUs (AMD EPYC).", "ωB97X-D3(BJ) saddle search and vibrations, and single points in four functionals, in PySCF, 2 runs (33 atoms): 3,766 to 4,699 s each on 16 vCPUs (AMD EPYC).", "ωB97X-D3(BJ) relaxation of a complex, its vibrations, and single points in four functionals, in PySCF, 2 runs (33 atoms): 3,291 to 4,339 s each on 16 vCPUs (AMD EPYC)."]}